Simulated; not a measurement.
{"material": "P-3m1 BaMg₂Sb₂(10-11) on Pmn2₁ Te₂SO₇(010)", "family": "junctions of semiconductors and insulators", "design": {"substrate": "Te2SO7", "film": "BaMg2Sb2", "fit": 1}, "method": "One abrupt interface between two stoichiometric slabs in vacuum, at 0 K, with the film strained to the substrate. Indices are on the axes of each space group's standard setting. Each crystal was relaxed beforehand in r²SCAN+rVV10 in VASP. The learned potential PET-MAD ranked its faces and endings, and with D3 chose the arrangement, and but for magnetic metals and some other magnets set the film's thinning and inner displacements and each slab's far face, which DFT holds as they are. r²SCAN+rVV10 in our DFT code (PAW, 480 eV, dipole correction) relaxed up to 6 Å on each side of the interface, and the same atoms of each slab alone, for up to three pairs of endings. The values are those of the pair with the highest work of separation less the cost of its two cuts, which is the potential's less what the bare slabs gain in DFT. Band edges are those of the unstrained bulk crystals in HSE06, plus any spin–orbit shift from r²SCAN in VASP, lined up by the atoms' potentials in each slab's middle, and followed to the interface along any field there.", "check_against_measurements": {"summary": "The valence offsets were compared with published measurements on 103 pairs, whatever face was measured, and the conduction offsets on 40, many of them derived from measured gaps. They were 0.91 and 0.93 eV off (root mean square). Half of the valence offsets were within 0.38 eV, but 19 missed by over 1 eV, and the worst by 3.9 eV. Sorted afterwards, those with a face that is said to be made neutral by a partly filled plane, or with a warning of a field, did no better than predicting no change, and those with a gap of over 6 eV were about 1.2 eV off. The work and the dipole are unchecked. About a fifth of the library was added after this comparison: most of its magnets, ordered alloys and semimetals, every crystal of over 24 atoms, and those with Pr, Nd or a noble gas.", "properties": {"valence offset": {"bar": "missed, with a mean error in a change of 0.92 eV, against a bar of 0.35 and 1.76 for predicting no change", "least_change_taken_as_resolved": "0.95 eV"}, "conduction offset": {"bar": "missed, with a mean error in a change of 0.70 eV, against a bar of 0.35 and 1.42 for predicting no change", "least_change_taken_as_resolved": "0.95 eV"}}}, "warnings": ["Nothing tests how far the two crystals would react in time, or whether this interface could be grown. Other faces, endings or oxygen contents can give very different values."], "caution": "Some of these results are doubtful; see the notes after them.", "substrate": {"formula": "Te2SO7", "space_group": "Pmn2_1", "lattice_lengths_A": [8.824, 6.931, 4.598], "face": "(010)", "cells_in_the_ending": 1, "outer_planes_before_relaxing": "O, SO₂ at 1.5 Å, O at 2.4 Å", "on_the_relaxed_bare_face": "each element's outermost atom lies at a depth of 0.0 Å for O, 1.3 Å for S and 3.3 Å for Te", "hse06_gap_eV": 4.83, "r2scan_rvv10_gap_without_spin_orbit_coupling_eV": 4.11, "spin_orbit_coupling_included": true, "bare_ionisation_energy_eV": 9.13, "bare_electron_affinity_eV": 4.3}, "film": {"formula": "BaMg2Sb2", "space_group": "P-3m1", "lattice_lengths_A": [4.776, 4.776, 8.149], "face": "(10-11)", "cells_in_the_ending": 1, "outer_planes_before_relaxing": "Mg, BaSb at 1.0 Å, Sb at 1.3 Å, Mg at 2.1 Å", "on_the_relaxed_bare_face": "each element's outermost atom lies at a depth of 0.0 Å for Mg, 0.4 Å for Sb and 0.7 Å for Ba", "note": "The lattice lengths are the unstrained crystal's, and the bare levels the strained film's.", "hse06_gap_eV": 1.17, "r2scan_rvv10_gap_without_spin_orbit_coupling_eV": 1.16, "spin_orbit_coupling_included": true, "bare_ionisation_energy_eV": 3.56, "bare_electron_affinity_eV": 2.39}, "fit": "2 cells of BaMg₂Sb₂(10-11) on 2 of Te₂SO₇(010), with [1-210] along [001], in 81.1 Å² and 180 atoms; the film is strained by −3.4% and −3.7% in the plane and +1.5% along its normal", "values": {"valence_offset_eV": 4.54, "conduction_offset_eV": 0.88, "work_of_separation_J_per_m2": 0.3, "shortest_distance_across_A": 2.05, "interface_dipole_eV": -1.03, "alignment": "staggered (type II), with the lower conduction edge in Te₂SO₇ and the higher valence edge in BaMg₂Sb₂"}, "standard_errors": {}, "definitions": {"valence_offset_eV": "The film's valence edge less the substrate's.", "conduction_offset_eV": "The film's conduction edge less the substrate's.", "work_of_separation_J_per_m2": "The energy to part the interface into two relaxed slabs, with the film still strained.", "shortest_distance_across_A": "The shortest distance between an atom of the substrate and one of the film.", "interface_dipole_eV": "How far joining raises the film's levels against the substrate's, from where a common vacuum level puts them."}, "search": ["the learned potential PET-MAD, with D3's dispersion, relaxed 32 placings, and has a work of separation of 0.68 J/m² for this one", "Te₂SO₇ ends, before relaxing and in one cell of its face, in O, SO₂ at 1.5 Å, O at 2.4 Å", "BaMg₂Sb₂ ends, before relaxing and in one cell of its face, in Mg, BaSb at 1.0 Å, Sb at 1.3 Å, Mg at 2.1 Å"], "other_endings": [], "bonding": "shortest distance across 2.05 Å (Mg–O, the film's atom first); contacts within 1.17 times their covalent radii and 0.7 Å of both atoms' shortest: Mg–O 2.5 per nm² at 2.05 Å", "structure": {"cell_A": [[4.598, 0.0, 0.0], [0.0, 17.648, 0.0], [0.0, 0.0, 60.48]], "symbols": "O S O O O Te Te O O O O O O Te Te O O O O S S O O O O Te Te O O O O O O Te Te O O O O S S O O O O Te Te O O O O O O Te Te O O O S O O S O O O Te Te O O O O O O Te Te O O O O S S O O O O Te Te O O O O O O Te Te O O O O S S O O O O Te Te O O O O O O Te Te O O O S O Mg Sb Ba Sb Mg Mg Sb Ba Sb Mg Mg Sb Ba Sb Mg Mg Sb Ba Sb Mg Mg Sb Ba Sb Mg Mg Sb Ba Sb Mg Mg Sb Ba Sb Mg Mg Sb Ba Sb Mg Mg Sb Ba Sb Mg Mg Sb Ba Sb Mg Mg Sb Ba Sb Mg Mg Sb Ba Sb Mg", "substrate_atoms": 120, "positions_from_the_learned_potential_A": [[0.32, 4.42, 7.54], [4.33, 4.42, 8.83], [3.46, 3.19, 9.04], [3.47, 5.64, 9.04], [0.73, 4.41, 9.96], [2.3, 2.67, 10.81], [2.3, 6.15, 10.82], [3.97, 1.97, 11.43], [3.97, 6.86, 11.43], [2.82, 4.41, 11.48], [0.51, 17.65, 12.77], [1.69, 2.4, 12.73], [1.68, 6.41, 12.74], [4.59, 1.78, 13.34], [4.59, 7.05, 13.35], [0.14, 4.41, 14.34], [3.02, 0.0, 14.47], [1.1, 1.22, 15.26], [1.1, 7.6, 15.26], [1.94, 0.0, 15.46], [4.24, 4.41, 15.71], [3.4, 3.19, 15.91], [3.4, 5.63, 15.91], [0.72, 4.41, 16.7], [2.43, 0.0, 16.83], [2.28, 2.64, 17.81], [2.28, 6.18, 17.81], [4.0, 2.09, 18.4], [4.0, 6.73, 18.4], [2.72, 4.41, 18.42], [0.42, 0.0, 19.68], [1.7, 2.32, 19.7], [1.7, 6.5, 19.7], [4.58, 1.77, 20.29], [4.58, 7.06, 20.29], [0.14, 4.41, 21.27], [3.02, 0.0, 21.4], [1.1, 1.22, 22.19], [1.1, 7.6, 22.19], [1.94, 0.0, 22.39], [4.24, 4.41, 22.64], [3.4, 3.19, 22.84], [3.4, 5.63, 22.84], [0.72, 4.41, 23.63], [2.44, 17.65, 23.78], [2.31, 2.64, 24.69], [2.25, 6.18, 24.66], [4.01, 2.01, 25.34], [3.94, 6.82, 25.29], [2.81, 4.42, 25.29], [0.61, 17.64, 26.63], [1.71, 2.45, 26.66], [1.61, 6.38, 26.63], [0.03, 1.75, 27.21], [4.52, 7.04, 27.18], [3.06, 17.64, 28.05], [1.27, 1.2, 29.14], [1.01, 7.6, 29.07], [2.14, 17.64, 29.23], [2.95, 0.04, 30.44], [0.32, 13.24, 7.54], [4.33, 13.24, 8.83], [3.46, 12.02, 9.04], [3.47, 14.46, 9.04], [0.73, 13.24, 9.96], [2.3, 11.5, 10.81], [2.3, 14.97, 10.82], [3.97, 10.79, 11.43], [3.97, 15.68, 11.43], [2.82, 13.23, 11.48], [0.51, 8.82, 12.77], [1.69, 11.23, 12.73], [1.68, 15.23, 12.74], [4.59, 10.6, 13.34], [4.59, 15.87, 13.35], [0.14, 13.24, 14.34], [3.02, 8.82, 14.47], [1.1, 10.04, 15.26], [1.1, 16.43, 15.26], [1.94, 8.82, 15.46], [4.24, 13.24, 15.71], [3.4, 12.02, 15.91], [3.4, 14.46, 15.91], [0.72, 13.24, 16.7], [2.43, 8.82, 16.83], [2.28, 11.47, 17.81], [2.28, 15.01, 17.81], [4.0, 10.92, 18.4], [4.0, 15.56, 18.4], [2.72, 13.24, 18.42], [0.42, 8.82, 19.68], [1.7, 11.15, 19.7], [1.7, 15.33, 19.7], [4.58, 10.59, 20.29], [4.58, 15.88, 20.29], [0.14, 13.24, 21.27], [3.02, 8.82, 21.4], [1.1, 10.04, 22.19], [1.1, 16.43, 22.19], [1.94, 8.82, 22.39], [4.24, 13.24, 22.64], [3.4, 12.02, 22.84], [3.4, 14.46, 22.84], [0.72, 13.24, 23.63], [2.43, 8.83, 23.78], [2.26, 11.46, 24.65], [2.3, 15.0, 24.7], [3.95, 10.82, 25.28], [4.0, 15.63, 25.35], [2.8, 13.22, 25.29], [0.44, 8.82, 26.62], [1.62, 11.25, 26.62], [1.69, 15.17, 26.66], [4.53, 10.6, 27.18], [0.02, 15.89, 27.21], [2.94, 8.82, 28.3], [1.01, 10.05, 29.09], [1.32, 16.41, 29.19], [1.84, 8.82, 29.27], [2.32, 8.82, 30.65], [3.68, 8.65, 52.94], [1.38, 7.24, 52.48], [3.68, 4.74, 52.21], [3.68, 11.14, 51.88], [1.38, 9.76, 50.97], [1.37, 6.79, 49.58], [3.67, 5.38, 48.72], [3.67, 11.72, 48.42], [1.37, 9.23, 48.15], [3.67, 7.84, 47.28], [3.67, 4.96, 45.81], [3.67, 12.39, 44.94], [1.37, 9.91, 44.67], [3.67, 7.42, 44.41], [1.37, 6.04, 43.54], [3.67, 11.98, 42.07], [1.37, 10.59, 41.2], [3.67, 8.1, 40.93], [1.37, 5.62, 40.67], [1.37, 13.05, 39.8], [1.37, 10.17, 38.33], [3.67, 8.78, 37.46], [1.36, 6.29, 37.18], [1.4, 12.63, 36.93], [3.71, 11.24, 36.0], [3.67, 8.28, 34.6], [1.35, 6.86, 33.82], [1.43, 13.29, 33.19], [3.79, 10.77, 33.21], [1.52, 9.28, 32.42], [1.38, 17.48, 52.94], [3.68, 16.06, 52.48], [1.38, 13.56, 52.21], [1.38, 2.32, 51.88], [3.68, 0.94, 50.97], [3.67, 15.61, 49.58], [1.37, 14.2, 48.72], [1.37, 2.89, 48.42], [3.67, 0.41, 48.15], [1.37, 16.67, 47.28], [1.37, 13.78, 45.81], [1.37, 3.57, 44.94], [3.67, 1.08, 44.67], [1.37, 16.25, 44.41], [3.67, 14.86, 43.54], [1.37, 3.15, 42.07], [3.67, 1.76, 41.2], [1.37, 16.92, 40.93], [3.67, 14.44, 40.67], [3.67, 4.23, 39.8], [3.67, 1.34, 38.33], [1.37, 17.6, 37.46], [3.68, 15.12, 37.14], [3.64, 3.8, 36.92], [1.33, 2.4, 35.97], [1.37, 17.11, 34.56], [3.69, 15.71, 33.77], [3.62, 4.45, 33.3], [1.26, 1.93, 33.15], [3.52, 0.46, 32.3]], "relaxed_positions_A": [[0.32, 4.42, 7.54], [4.33, 4.42, 8.83], [3.46, 3.19, 9.04], [3.47, 5.64, 9.04], [0.73, 4.41, 9.96], [2.3, 2.67, 10.81], [2.3, 6.15, 10.82], [3.97, 1.97, 11.43], [3.97, 6.86, 11.43], [2.82, 4.41, 11.48], [0.51, 17.65, 12.77], [1.69, 2.4, 12.73], [1.68, 6.41, 12.74], [4.59, 1.78, 13.34], [4.59, 7.05, 13.35], [0.14, 4.41, 14.34], [3.02, 0.0, 14.47], [1.1, 1.22, 15.26], [1.1, 7.6, 15.26], [1.94, 0.0, 15.46], [4.24, 4.41, 15.71], [3.4, 3.19, 15.91], [3.4, 5.63, 15.91], [0.72, 4.41, 16.7], [2.43, 0.0, 16.83], [2.28, 2.64, 17.81], [2.28, 6.18, 17.81], [4.0, 2.09, 18.4], [4.0, 6.73, 18.4], [2.72, 4.41, 18.42], [0.42, 0.0, 19.68], [1.7, 2.32, 19.7], [1.7, 6.5, 19.7], [4.58, 1.77, 20.29], [4.58, 7.06, 20.29], [0.14, 4.41, 21.27], [3.02, 0.0, 21.4], [1.1, 1.22, 22.19], [1.1, 7.6, 22.19], [1.94, 0.0, 22.39], [4.24, 4.41, 22.64], [3.4, 3.19, 22.84], [3.4, 5.63, 22.84], [0.72, 4.41, 23.63], [2.44, 17.65, 23.77], [2.31, 2.64, 24.77], [2.27, 6.17, 24.72], [4.02, 2.05, 25.37], [3.97, 6.77, 25.31], [2.79, 4.41, 25.32], [0.57, 17.64, 26.63], [1.73, 2.45, 26.68], [1.66, 6.41, 26.64], [0.05, 1.75, 27.26], [4.55, 7.02, 27.22], [3.05, 17.64, 28.06], [1.27, 1.22, 29.13], [1.01, 7.57, 29.07], [2.13, 17.65, 29.24], [2.9, 0.03, 30.47], [0.32, 13.24, 7.54], [4.33, 13.24, 8.83], [3.46, 12.02, 9.04], [3.47, 14.46, 9.04], [0.73, 13.24, 9.96], [2.3, 11.5, 10.81], [2.3, 14.97, 10.82], [3.97, 10.79, 11.43], [3.97, 15.68, 11.43], [2.82, 13.23, 11.48], [0.51, 8.82, 12.77], [1.69, 11.23, 12.73], [1.68, 15.23, 12.74], [4.59, 10.6, 13.34], [4.59, 15.87, 13.35], [0.14, 13.24, 14.34], [3.02, 8.82, 14.47], [1.1, 10.04, 15.26], [1.1, 16.43, 15.26], [1.94, 8.82, 15.46], [4.24, 13.24, 15.71], [3.4, 12.02, 15.91], [3.4, 14.46, 15.91], [0.72, 13.24, 16.7], [2.43, 8.82, 16.83], [2.28, 11.47, 17.81], [2.28, 15.01, 17.81], [4.0, 10.92, 18.4], [4.0, 15.56, 18.4], [2.72, 13.24, 18.42], [0.42, 8.82, 19.68], [1.7, 11.15, 19.7], [1.7, 15.33, 19.7], [4.58, 10.59, 20.29], [4.58, 15.88, 20.29], [0.14, 13.24, 21.27], [3.02, 8.82, 21.4], [1.1, 10.04, 22.19], [1.1, 16.43, 22.19], [1.94, 8.82, 22.39], [4.24, 13.24, 22.64], [3.4, 12.02, 22.84], [3.4, 14.46, 22.84], [0.72, 13.24, 23.63], [2.43, 8.82, 23.77], [2.26, 11.46, 24.72], [2.31, 15.0, 24.78], [3.97, 10.87, 25.31], [4.02, 15.59, 25.39], [2.77, 13.22, 25.34], [0.4, 8.81, 26.62], [1.66, 11.21, 26.64], [1.73, 15.18, 26.7], [4.54, 10.59, 27.22], [0.05, 15.88, 27.27], [2.96, 8.8, 28.33], [1.01, 10.04, 29.06], [1.29, 16.42, 29.16], [1.84, 8.81, 29.29], [2.29, 8.81, 30.67], [3.68, 8.67, 52.97], [1.38, 7.25, 52.5], [3.68, 4.75, 52.24], [3.68, 11.16, 51.91], [1.38, 9.78, 51.0], [1.37, 6.8, 49.6], [3.67, 5.4, 48.75], [3.67, 11.73, 48.44], [1.37, 9.25, 48.18], [3.67, 7.86, 47.31], [3.67, 4.97, 45.84], [3.67, 12.41, 44.97], [1.37, 9.92, 44.7], [3.67, 7.44, 44.44], [1.37, 6.05, 43.57], [3.67, 11.99, 42.09], [1.37, 10.6, 41.23], [3.67, 8.12, 40.96], [1.37, 5.63, 40.69], [1.37, 13.07, 39.83], [1.37, 10.18, 38.35], [3.67, 8.79, 37.48], [1.36, 6.3, 37.22], [1.41, 12.64, 36.93], [3.71, 11.25, 36.02], [3.67, 8.26, 34.65], [1.35, 6.86, 33.8], [1.43, 13.27, 33.41], [3.79, 10.77, 33.19], [1.51, 9.31, 32.5], [1.38, 17.49, 52.97], [3.68, 16.08, 52.5], [1.38, 13.58, 52.24], [1.38, 2.33, 51.91], [3.68, 0.95, 51.0], [3.67, 15.63, 49.6], [1.37, 14.22, 48.75], [1.37, 2.91, 48.44], [3.67, 0.42, 48.18], [1.37, 16.68, 47.31], [1.37, 13.8, 45.84], [1.37, 3.59, 44.97], [3.67, 1.1, 44.7], [1.37, 16.26, 44.44], [3.67, 14.88, 43.57], [1.37, 3.17, 42.09], [3.67, 1.78, 41.23], [1.37, 16.94, 40.96], [3.67, 14.46, 40.69], [3.67, 4.24, 39.83], [3.67, 1.36, 38.35], [1.37, 17.62, 37.48], [3.69, 15.13, 37.2], [3.64, 3.81, 36.92], [1.33, 2.41, 36.0], [1.38, 17.1, 34.62], [3.7, 15.71, 33.75], [3.62, 4.43, 33.42], [1.26, 1.93, 33.14], [3.52, 0.47, 32.37]], "largest_force_eV_per_A": 0.171}, "notes_on_the_results": {"warnings": ["In the slab of BaMg₂Sb₂, the elements' potentials have shifted from the bulk's by amounts that differ by 0.29 eV, and their mean places its edges.", "The joined cell has next to no gap in r²SCAN, so the offsets depend on how the states there are filled."]}, "run_times": ["structure search with the learned potential PET-MAD and D3 (180 atoms): 544 s on 16 vCPUs (Intel Xeon).", "r²SCAN+rVV10 potentials and edges of a bulk crystal in our DFT code, 2 runs (5 to 20 atoms): 6 to 8 s each on 16 vCPUs (AMD EPYC).", "HSE06 band edges of a bulk crystal in our DFT code, 2 runs (5 to 20 atoms): 8 to 12 s each on 16 vCPUs (AMD EPYC, Intel Xeon).", "r²SCAN+rVV10 relaxation of a slab in our DFT code, 3 runs (60 to 180 atoms): 128 to 1,785 s each on 16 vCPUs (AMD EPYC).", "r²SCAN+rVV10 single point of a slab in our DFT code, 3 runs (60 to 180 atoms): 119 to 331 s each on 16 vCPUs (AMD EPYC, Intel Xeon)."]}